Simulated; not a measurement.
{"series": "Adsorption of chlorinating gases on Si(111), with one H on each top Si atom", "what_changes": "the gas", "about": "These values are gathered from the members' own records, and the series may have further members that aren't given here. A pair of members is compared in the methods that have both. The methods disagree on it if two put it in opposite orders, each by more than any stated margin, and it's otherwise too close to tell if one is within that margin. Signs are counted likewise. A percentage is null where the mean size is within the margin. Agreement between methods doesn't show that they're right.", "quantities": [{"quantity": "adsorption energy, in eV", "methods_and_checks": ["Plane-wave PAW DFT, with one adsorbate in a periodic slab's cell. A learned potential proposed the poses, r²SCAN+rVV10 relaxed the best, and the other functionals took its lowest structure, which they relaxed again on metals and left as it was elsewhere, so another form may be lower in them. Each value is for the lowest structure found in which the adsorbate stays whole, counted from the clean slab and the free adsorbate, and is negative for binding. A member that reacted in every start, or in effect in its lowest structure, is missing. Reactions weren't searched for and no barrier was calculated, so a member with no remark on a lower product may be only metastable too. Members can also differ in their cell, as each one's coverage shows, and unlike surfaces in their slab's thickness and in how fully they're ended."], "members": [{"member": "HCl", "note": "0.9 per nm²; no bond to the surface; its class is unchecked against measurements", "r²SCAN+rVV10": -0.12, "rev-vdW-DF2": -0.13, "RPBE-D3": -0.14, "HSE06-D3": -0.17, "ωB97M-V": -0.12}, {"member": "Cl2", "note": "0.9 per nm²; no bond to the surface; the search also met a lower product of a reaction, at -2.56 eV in r²SCAN+rVV10; its class is unchecked against measurements", "r²SCAN+rVV10": -0.23, "rev-vdW-DF2": -0.25, "RPBE-D3": -0.2, "HSE06-D3": -0.24, "ωB97M-V": -0.14}, {"member": "BCl3", "note": "0.9 per nm²; no bond to the surface; its class is unchecked against measurements", "r²SCAN+rVV10": -0.24, "rev-vdW-DF2": -0.26, "RPBE-D3": -0.25, "HSE06-D3": -0.35, "ωB97M-V": -0.31}, {"member": "SOCl2", "note": "0.9 per nm²; no bond to the surface; the search also met a lower product of a reaction, at -0.85 eV in r²SCAN+rVV10; its class is unchecked against measurements", "r²SCAN+rVV10": -0.3, "rev-vdW-DF2": -0.29, "RPBE-D3": -0.3, "HSE06-D3": -0.41, "ωB97M-V": -0.35}], "agreement": {"margin": 0.05, "all methods": {"on_each_member's_sign": {"agree": 4, "disagree": 0}, "on_each_pair's_order": {"agree": 2, "disagree": 0, "too_close_to_tell": 4}}, "rev-vdW-DF2 against r²SCAN+rVV10": {"on_each_member's_sign": {"agree": 4, "disagree": 0}, "on_each_pair's_order": {"agree": 3, "disagree": 0, "too_close_to_tell": 3}, "mean_difference": -0.01, "mean_absolute_difference_as_percent_of_the_mean_size": 6.7, "mean_absolute_difference_in_changes_between_members_as_percent_of_their_mean_size": 18.2}, "RPBE-D3 against r²SCAN+rVV10": {"on_each_member's_sign": {"agree": 4, "disagree": 0}, "on_each_pair's_order": {"agree": 4, "disagree": 0, "too_close_to_tell": 2}, "mean_difference": 0.0, "mean_absolute_difference_as_percent_of_the_mean_size": 6.7, "mean_absolute_difference_in_changes_between_members_as_percent_of_their_mean_size": 29.1}, "HSE06-D3 against r²SCAN+rVV10": {"on_each_member's_sign": {"agree": 4, "disagree": 0}, "on_each_pair's_order": {"agree": 5, "disagree": 0, "too_close_to_tell": 1}, "mean_difference": -0.07, "mean_absolute_difference_as_percent_of_the_mean_size": 31.5, "mean_absolute_difference_in_changes_between_members_as_percent_of_their_mean_size": 65.5}, "ωB97M-V against r²SCAN+rVV10": {"on_each_member's_sign": {"agree": 4, "disagree": 0}, "on_each_pair's_order": {"agree": 3, "disagree": 0, "too_close_to_tell": 3}, "mean_difference": -0.0075, "mean_absolute_difference_as_percent_of_the_mean_size": 23.6, "mean_absolute_difference_in_changes_between_members_as_percent_of_their_mean_size": 96.4}}}]}